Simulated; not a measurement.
{"formula": "LuY3O6", "space_group": "C2", "property": "lattice thermal conductivity", "of": {"temperature_K": 600}, "method": {"name": "the phonons' Boltzmann equation with three-phonon, four-phonon and isotope scattering, and wave-like tunnelling between branches, on forces from r²SCAN", "program": "The DFT code, phono3py 4.13 and FourPhonon 1.3, with our own scripts for the force constants", "known_error": "In our test of r²SCAN near 300 K on 44 crystals that are bonded in three dimensions, it lay typically 13% above single crystals' measured values and 50% above polycrystals', and one in ten was off by a factor of 2."}, "notes": ["Lu and Y are ordered here on sites with like surroundings, over which a real sample may mix them at random. The conductivity is the ordered model's. Scattering by disorder is left out, so the disordered alloy's may be several times lower, above all where it mixes unlike masses.", "The conductivity is a mean over directions, for the perfect lattice as it is at 0 K, whether or not that survives to this temperature.", "The force constants were fitted to the forces in 142 randomly displaced supercells, with Born charges found by perturbation theory with r²SCAN.", "The strongest bonds set the cubic forces' share, which says little of a loosely held atom.", "The carriers' medians are weighted by the heat that each mode carries, and that of the free path needn't be the product of the other two. These medians follow whichever modes still carry the heat, so more scattering can raise them.", "Branches are counted from the lowest at each wavevector.", "The phonons' mesh has 150 wavevectors, and a listed mode's share of the heat is that of all its equivalent wavevectors together. The modes nearest Γ also stand for the longer waves that the mesh misses, so their shares, and those of the lowest frequencies, depend on the mesh.", "Tunnelling between branches is in the conductivity, and is left out of the shares of the heat and of the medians.", "An element's sites are numbered in the order in which the structure lists them.", "Wavevectors q are in the reciprocal axes of the conventional cell.", "The remaining notes are on the crystal's structure and ground state.", "The gap in r²SCAN is typically 20 to 30% too narrow, by our tests."], "structure": {"cell": {"a": 14.913, "b": 10.548, "c": 10.543, "beta": 134.99}, "sites": [["Lu", "2a", 0, 0, 0], ["Lu", "2a", 0, 0.498, 0], ["Lu", "4c", 0.249, 0.2819, 0.2166], ["Y", "2b", 0, 0.0636, 0.5], ["Y", "2b", 0, 0.5656, 0.5], ["Y", "4c", 0.0009, 0.2808, 0.2478], ["Y", "4c", 0.0005, 0.7827, 0.7504], ["Y", "4c", 0.2174, 0.5319, 0.4671], ["Y", "4c", 0.2187, 0.0319, 0.969], ["Y", "4c", 0.249, 0.7819, 0.2809], ["O", "4c", 0.0959, 0.6501, 0.2038], ["O", "4c", 0.0981, 0.4119, 0.4879], ["O", "4c", 0.0995, 0.1517, 0.995], ["O", "4c", 0.1017, 0.9104, 0.7087], ["O", "4c", 0.128, 0.9249, 0.2778], ["O", "4c", 0.1285, 0.423, 0.9793], ["O", "4c", 0.1301, 0.1409, 0.4787], ["O", "4c", 0.1305, 0.6427, 0.7814], ["O", "4c", 0.1395, 0.8818, 0.0202], ["O", "4c", 0.1409, 0.1842, 0.7626], ["O", "4c", 0.1417, 0.3798, 0.2587], ["O", "4c", 0.1432, 0.6863, 0.5239]], "relaxed_in": "r²SCAN", "starting_structure": "a guess, made by putting other elements into another crystal's structure, and relaxing or resizing it with learned potentials"}, "values": {"conductivity_W_per_m_K": 4.9, "conductivity_by_axis_W_per_m_K": {"a": 5.1, "b": 4.8, "c": 4.9}, "principal_conductivities_W_per_m_K": [4.7, 4.8, 5.1], "isotopically_pure_conductivity_W_per_m_K": 4.9, "conductivity_in_100_nm_grains_W_per_m_K": 3.2, "conductivity_by_axis_within_one_100_nm_grain_W_per_m_K": {"a": 3.3, "b": 3.1, "c": 3.1}, "frequency_below_which_heat_is_carried_in_100_nm_grains_cm-1": {"50%": 63, "90%": 131}, "percent_of_heat_by_the_lowest_three_branches_in_100_nm_grains": 74, "lattice_thermal_diffusivity_mm2_per_s": 1.8, "isochoric_heat_capacity_MJ_per_m3_K": 2.67, "heat_carriers": {"median_free_path_nm": 59, "median_speed_km_per_s": 3.1, "median_lifetime_ps": 17, "percent_of_heat_capacity_that_carries_half_the_heat": 0.4}, "frequency_below_which_heat_is_carried_cm-1": {"50%": 54, "90%": 97}, "percent_of_heat_by_frequency_cm-1": {"0 to 40": 32, "40 to 60": 25, "60 to 80": 25, "80 to 100": 9, "100 to 120": 2, "120 to 140": 1, "140 to 160": 1, "over 160": 4}, "percent_of_heat_by_branch": {"1": 32, "2": 26, "3": 27, "4": 3, "5": 1, "6": 1, "7 to 120": 11}, "modes_that_carry_the_most_heat": [{"branch": 3, "at": "q = (0, 1/5, 0)", "equivalent_wavevectors": 2, "frequency_cm-1": 38, "speed_km_per_s": 6.0, "lifetime_ps": 38, "percent_of_heat": 4.4}, {"branch": 3, "at": "q = (1/15, 0, −1/5)", "equivalent_wavevectors": 2, "frequency_cm-1": 48, "speed_km_per_s": 6.1, "lifetime_ps": 23, "percent_of_heat": 3.5}, {"branch": 1, "at": "q = (1/15, 0, −1/5)", "equivalent_wavevectors": 2, "frequency_cm-1": 24, "speed_km_per_s": 3.1, "lifetime_ps": 76, "percent_of_heat": 3.1}, {"branch": 3, "at": "q = (2/5, 0, −1/5)", "equivalent_wavevectors": 2, "frequency_cm-1": 56, "speed_km_per_s": 6.0, "lifetime_ps": 17, "percent_of_heat": 3.0}, {"branch": 3, "at": "q = (1/15, 1/5, −1/5)", "equivalent_wavevectors": 4, "frequency_cm-1": 62, "speed_km_per_s": 6.0, "lifetime_ps": 12, "percent_of_heat": 3.0}, {"branch": 1, "at": "q = (2/5, 0, −1/5)", "equivalent_wavevectors": 2, "frequency_cm-1": 27, "speed_km_per_s": 3.0, "lifetime_ps": 63, "percent_of_heat": 2.8}, {"branch": 3, "at": "q = (2/5, 1/5, −1/5)", "equivalent_wavevectors": 4, "frequency_cm-1": 69, "speed_km_per_s": 5.8, "lifetime_ps": 10, "percent_of_heat": 2.7}, {"branch": 1, "at": "q = (1/15, 1/5, −1/5)", "equivalent_wavevectors": 4, "frequency_cm-1": 30, "speed_km_per_s": 3.0, "lifetime_ps": 41, "percent_of_heat": 2.5}], "heat_capacity_weighted_anharmonic_linewidth_percent_of_frequency": 3.1, "cubic_forces_at_classical_thermal_displacements_percent_of_harmonic": 20, "four_phonon_percent_of_heat_carrying_phonons_scattering": 4, "tunnelling_percent_of_conductivity": 16}, "ground_state": {"method": "r²SCAN", "program": "dft", "energy_above_hull_meV_per_atom": 2, "magnetic_order": "none"}, "notes_on_the_results": {"notes": ["The direction of the lowest principal value lies 2° from the normal to a and b.", "The conductivity would be 4% higher without four-phonon scattering, and unchanged in the relaxation-time approximation.", "Our own correction for the longest sound waves, which phono3py's mesh samples poorly, gives 17% of the conductivity.", "The grains' walls are taken to scatter every phonon. The conductivity in grains includes 0.76 W/(m K) of tunnelling, which was calculated again with the walls' scattering added to the modes' widths. The values by axis within one grain include tunnelling.", "Tunnelling isn't calculated again for the mean values without four-phonon scattering and with one isotope of each element, but is held at 0.75 W/(m K).", "By the fitted force constants, the lowest optical mode at Γ is 101 cm⁻¹, with 70% of its kinetic energy on Lu (37% on Lu3 and 17% on Lu1) and 25% on Y (20% on Y4); and the lowest mode of the waves that double the cell, at q = (0, 0, 1/2), is 62 cm⁻¹, moving the atoms mostly along a, with 52% of its kinetic energy on Lu (21% on Lu3 and 16% on Lu1), 35% on Y (14% on Y6) and 13% on O. A mode can be low because its atoms are heavy, so these shares needn't show which atom is held most loosely.", "A separate calculation of its harmonic spectrum, by frozen waves, found no imaginary mode at its own wavevectors."]}, "run_times": {"this_property": ["Drawing of randomly displaced supercells: 11 s on 4 vCPUs (Intel Xeon).", "r²SCAN single point, 146 runs: from 8 s (120 atoms, 2 k-points) to 2.4 min (200 atoms, 4 k-points) on 16 vCPUs, summing to 92 min.", "r²SCAN DFPT permittivity and Born charges with their ground state (40 atoms, 24 k-points, further k-points of its own for the field's response): 58 s on 16 vCPUs (AMD EPYC).", "phono3py and FourPhonon, phonon Boltzmann transport with three-phonon scattering and randomly sampled four-phonon processes, after a fit of force constants to given forces (40 atoms, 150 three-phonon q-points): 48 min on 16 vCPUs (Intel Xeon).", "Together these used 37 vCPU-hours."]}}